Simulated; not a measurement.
{"series": "Wet etching by F⁻, with 3 further water molecules: SiF₂ in a ring of O and SiH₂", "what_changes": "the ring's size", "about": "These values are gathered from the members' own records, and the series may have further members that aren't given here. A pair of members is compared in the methods that have both. The methods disagree on it if two put it in opposite orders, each by more than any stated margin, and it's otherwise too close to tell if one is within that margin. Signs are counted likewise. A percentage is null where the mean size is within the margin. Agreement between methods doesn't show that they're right.", "quantities": [{"quantity": "the free-energy barrier at 25 °C, in kJ/mol, as the largest rise from the separate reactants, their complex or an intermediate", "methods_and_checks": ["Each cluster is a free molecule, whose name gives the bond that breaks after a dash, or as atoms 1 and 2 of its SMILES, and one step's rate isn't a film's etch rate. The functionals' values are def2-TZVPD single points by PySCF 2.15.1, in SMD water unless another continuum is named, on B3LYP-D4's structures, which a learned potential proposed, and with B3LYP-D4's vibrations. Any CCSD(T) is Psi4 1.11's DLPNO, with MP2's correction to the basis limit and ωB97M-V's solvation. The separate reactants are the cluster alone, and the etchant with its waters, each at 1 mol/L but for water, which is pure. Every method's barrier is along the path whose top is the lowest found by ωB97M-V, though it may start from a minimum beside that path, and every method's highest free energy is on that same path, which needn't be the lowest by the other methods. These calculations missed their check against measurements. ωB97M-V's barriers are 13 kJ/mol (17%) off on average for molecules in water, and order 49 of 53 clearly different pairs rightly, but its differences are about as far off as the measured ones are large. Against films' etch rates it's 27 kJ/mol (30%) off for Si, Ge and their compounds, and 44 (54%) too low for metals' oxides. It orders only 24 of 35 clear pairs of films rightly, and wrongly makes nitride faster than silica in dilute HF, and Ge slower than Si in H₂O₂."], "members": [{"member": "SiF₂–O in the ring SiF₂O(SiH₂O)", "note": "Associative. Its record lists a doubt.", "ωB97M-V": 33.8, "PBE0-D3(BJ)": 35.8, "r²SCAN-D4": 30.4, "LC-ωPBE-D3(BJ)": 36.5, "CCSD(T)": 36.5, "ωB97M-V in C-PCM": 37.6}, {"member": "SiF₂–O in the ring SiF₂O(SiH₂O)₂", "note": "Associative.", "ωB97M-V": 38.9, "PBE0-D3(BJ)": 33.2, "r²SCAN-D4": 26.0, "LC-ωPBE-D3(BJ)": 32.8, "CCSD(T)": 48.7, "ωB97M-V in C-PCM": 42.2}, {"member": "SiF₂–O in the ring SiF₂O(SiH₂O)₃", "note": "Associative.", "ωB97M-V": 51.4, "PBE0-D3(BJ)": 48.3, "r²SCAN-D4": 37.5, "LC-ωPBE-D3(BJ)": 46.0, "ωB97M-V in C-PCM": 54.6}, {"member": "SiF₂–O in the ring SiF₂O(SiH₂O)₄", "note": "Associative.", "ωB97M-V": 47.8, "PBE0-D3(BJ)": 45.5, "r²SCAN-D4": 35.5, "LC-ωPBE-D3(BJ)": 42.0, "ωB97M-V in C-PCM": 50.0}], "agreement": {"margin": 4.0, "all methods": {"on_each_member's_sign": {"agree": 4, "disagree": 0}, "on_each_pair's_order": {"agree": 4, "disagree": 1, "too_close_to_tell": 1}}, "PBE0-D3(BJ) against ωB97M-V": {"on_each_member's_sign": {"agree": 4, "disagree": 0}, "on_each_pair's_order": {"agree": 4, "disagree": 0, "too_close_to_tell": 2}, "mean_difference": -2.27, "mean_absolute_difference_as_percent_of_the_mean_size": 7.6, "mean_absolute_difference_in_changes_between_members_as_percent_of_their_mean_size": 38.7}, "r²SCAN-D4 against ωB97M-V": {"on_each_member's_sign": {"agree": 4, "disagree": 0}, "on_each_pair's_order": {"agree": 4, "disagree": 1, "too_close_to_tell": 1}, "mean_difference": -10.6, "mean_absolute_difference_as_percent_of_the_mean_size": 24.7, "mean_absolute_difference_in_changes_between_members_as_percent_of_their_mean_size": 52.0}, "LC-ωPBE-D3(BJ) against ωB97M-V": {"on_each_member's_sign": {"agree": 4, "disagree": 0}, "on_each_pair's_order": {"agree": 4, "disagree": 0, "too_close_to_tell": 2}, "mean_difference": -3.65, "mean_absolute_difference_as_percent_of_the_mean_size": 11.6, "mean_absolute_difference_in_changes_between_members_as_percent_of_their_mean_size": 43.4}, "ωB97M-V in C-PCM against ωB97M-V": {"on_each_member's_sign": {"agree": 4, "disagree": 0}, "on_each_pair's_order": {"agree": 5, "disagree": 0, "too_close_to_tell": 1}, "mean_difference": 3.13, "mean_absolute_difference_as_percent_of_the_mean_size": 7.3, "mean_absolute_difference_in_changes_between_members_as_percent_of_their_mean_size": 7.9}, "CCSD(T) against ωB97M-V": {"on_each_member's_sign": {"agree": 2, "disagree": 0}, "on_each_pair's_order": {"agree": 1, "disagree": 0}, "mean_difference": 6.25, "mean_absolute_difference_as_percent_of_the_mean_size": 17.2, "mean_absolute_difference_in_changes_between_members_as_percent_of_their_mean_size": 139.2}}}, {"quantity": "the path's highest free energy above the separate reactants at 25 °C, in kJ/mol", "methods_and_checks": ["Each cluster is a free molecule, whose name gives the bond that breaks after a dash, or as atoms 1 and 2 of its SMILES, and one step's rate isn't a film's etch rate. The functionals' values are def2-TZVPD single points by PySCF 2.15.1, in SMD water unless another continuum is named, on B3LYP-D4's structures, which a learned potential proposed, and with B3LYP-D4's vibrations. Any CCSD(T) is Psi4 1.11's DLPNO, with MP2's correction to the basis limit and ωB97M-V's solvation. The separate reactants are the cluster alone, and the etchant with its waters, each at 1 mol/L but for water, which is pure. Every method's barrier is along the path whose top is the lowest found by ωB97M-V, though it may start from a minimum beside that path, and every method's highest free energy is on that same path, which needn't be the lowest by the other methods. These calculations missed their check against measurements. ωB97M-V's barriers are 13 kJ/mol (17%) off on average for molecules in water, and order 49 of 53 clearly different pairs rightly, but its differences are about as far off as the measured ones are large. Against films' etch rates it's 27 kJ/mol (30%) off for Si, Ge and their compounds, and 44 (54%) too low for metals' oxides. It orders only 24 of 35 clear pairs of films rightly, and wrongly makes nitride faster than silica in dilute HF, and Ge slower than Si in H₂O₂."], "members": [{"member": "SiF₂–O in the ring SiF₂O(SiH₂O)", "ωB97M-V": 33.8, "PBE0-D3(BJ)": 35.8, "r²SCAN-D4": 30.4, "LC-ωPBE-D3(BJ)": 36.5, "CCSD(T)": 36.5, "ωB97M-V in C-PCM": 37.6}, {"member": "SiF₂–O in the ring SiF₂O(SiH₂O)₂", "ωB97M-V": 29.1, "PBE0-D3(BJ)": 33.2, "r²SCAN-D4": 13.4, "LC-ωPBE-D3(BJ)": 32.0, "CCSD(T)": 48.7, "ωB97M-V in C-PCM": 30.3}, {"member": "SiF₂–O in the ring SiF₂O(SiH₂O)₃", "ωB97M-V": 34.0, "PBE0-D3(BJ)": 41.8, "r²SCAN-D4": 20.1, "LC-ωPBE-D3(BJ)": 38.4, "ωB97M-V in C-PCM": 37.0}, {"member": "SiF₂–O in the ring SiF₂O(SiH₂O)₄", "ωB97M-V": 31.7, "PBE0-D3(BJ)": 37.9, "r²SCAN-D4": 19.9, "LC-ωPBE-D3(BJ)": 35.6, "ωB97M-V in C-PCM": 33.1}], "agreement": {"margin": 4.0, "all methods": {"on_each_member's_sign": {"agree": 4, "disagree": 0}, "on_each_pair's_order": {"agree": 1, "disagree": 2, "too_close_to_tell": 3}}, "PBE0-D3(BJ) against ωB97M-V": {"on_each_member's_sign": {"agree": 4, "disagree": 0}, "on_each_pair's_order": {"agree": 1, "disagree": 0, "too_close_to_tell": 5}, "mean_difference": 5.02, "mean_absolute_difference_as_percent_of_the_mean_size": 15.6, "mean_absolute_difference_in_changes_between_members_as_percent_of_their_mean_size": null}, "r²SCAN-D4 against ωB97M-V": {"on_each_member's_sign": {"agree": 4, "disagree": 0}, "on_each_pair's_order": {"agree": 2, "disagree": 0, "too_close_to_tell": 4}, "mean_difference": -11.2, "mean_absolute_difference_as_percent_of_the_mean_size": 34.8, "mean_absolute_difference_in_changes_between_members_as_percent_of_their_mean_size": null}, "LC-ωPBE-D3(BJ) against ωB97M-V": {"on_each_member's_sign": {"agree": 4, "disagree": 0}, "on_each_pair's_order": {"agree": 2, "disagree": 0, "too_close_to_tell": 4}, "mean_difference": 3.48, "mean_absolute_difference_as_percent_of_the_mean_size": 10.8, "mean_absolute_difference_in_changes_between_members_as_percent_of_their_mean_size": null}, "ωB97M-V in C-PCM against ωB97M-V": {"on_each_member's_sign": {"agree": 4, "disagree": 0}, "on_each_pair's_order": {"agree": 2, "disagree": 0, "too_close_to_tell": 4}, "mean_difference": 2.35, "mean_absolute_difference_as_percent_of_the_mean_size": 7.3, "mean_absolute_difference_in_changes_between_members_as_percent_of_their_mean_size": null}, "CCSD(T) against ωB97M-V": {"on_each_member's_sign": {"agree": 2, "disagree": 0}, "on_each_pair's_order": {"agree": 0, "disagree": 1}, "mean_difference": 11.2, "mean_absolute_difference_as_percent_of_the_mean_size": 35.5, "mean_absolute_difference_in_changes_between_members_as_percent_of_their_mean_size": 359.6}}}]}